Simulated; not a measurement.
{"material": "Pnma InSbS₃(001) on C2/c Ta₂O₅(100)", "family": "junctions of semiconductors and insulators", "design": {"substrate": "Ta2O5", "film": "InSbS3", "fit": 1}, "method": "One abrupt interface between two stoichiometric slabs in vacuum, at 0 K, with the film strained to the substrate. Indices are on the axes of each space group's standard setting. Each crystal was relaxed beforehand in r²SCAN+rVV10 in VASP. The learned potential PET-MAD ranked its faces and endings, and with D3 chose the arrangement, and but for magnetic metals and some other magnets set the film's thinning and inner displacements and each slab's far face, which DFT holds as they are. r²SCAN+rVV10 in our DFT code (PAW, 480 eV, dipole correction) relaxed up to 6 Å on each side of the interface, and the same atoms of each slab alone, for up to three pairs of endings. The values are those of the pair with the highest work of separation less the cost of its two cuts, which is the potential's less what the bare slabs gain in DFT. Band edges are those of the unstrained bulk crystals in HSE06, plus any spin–orbit shift from r²SCAN in VASP, lined up by the atoms' potentials in each slab's middle, and followed to the interface along any field there.", "check_against_measurements": {"summary": "The valence offsets were compared with published measurements on 103 pairs, whatever face was measured, and the conduction offsets on 40, many of them derived from measured gaps. They were 0.91 and 0.93 eV off (root mean square). Half of the valence offsets were within 0.38 eV, but 19 missed by over 1 eV, and the worst by 3.9 eV. Sorted afterwards, those with a face that is said to be made neutral by a partly filled plane, or with a warning of a field, did no better than predicting no change, and those with a gap of over 6 eV were about 1.2 eV off. The work and the dipole are unchecked. About a fifth of the library was added after this comparison: most of its magnets, ordered alloys and semimetals, every crystal of over 24 atoms, and those with Pr, Nd or a noble gas.", "properties": {"valence offset": {"bar": "missed, with a mean error in a change of 0.92 eV, against a bar of 0.35 and 1.76 for predicting no change", "least_change_taken_as_resolved": "0.95 eV"}, "conduction offset": {"bar": "missed, with a mean error in a change of 0.70 eV, against a bar of 0.35 and 1.42 for predicting no change", "least_change_taken_as_resolved": "0.95 eV"}}}, "known_limit": "Our DFT code often warns that a k-mesh, which is shifted off Γ, lacks the crystal's symmetry. For 107 bulk crystals with that warning, the HSE06 gaps were within 0.1 eV of VASP's. Its effect on the slabs is untested.", "warnings": ["This is the B form of Ta₂O₅, which is made under pressure, and not the form of usual films.", "Nothing tests how far the two crystals would react in time, or whether this interface could be grown. Other faces, endings or oxygen contents can give very different values."], "substrate": {"formula": "Ta2O5", "space_group": "C2/c", "lattice_lengths_A": [12.798, 4.838, 5.511], "face": "(100)", "cells_in_the_ending": 1, "outer_planes_before_relaxing": "O₂, Ta₂ at 0.8 Å, O₂ at 1.2 Å, O₂ at 2.5 Å", "on_the_relaxed_bare_face": "each element's outermost atom lies at a depth of 0.0 Å for O and 0.8 Å for Ta", "hse06_gap_eV": 4.69, "r2scan_rvv10_gap_without_spin_orbit_coupling_eV": 3.68, "spin_orbit_coupling_included": true, "bare_ionisation_energy_eV": 8.86, "bare_electron_affinity_eV": 4.18}, "film": {"formula": "InSbS3", "space_group": "Pnma", "lattice_lengths_A": [9.315, 3.827, 13.332], "face": "(001)", "cells_in_the_ending": 1, "outer_planes_before_relaxing": "S, Sb at 0.8 Å, S at 1.2 Å, In at 2.2 Å", "on_the_relaxed_bare_face": "each element's outermost atom lies at a depth of 0.0 Å for S, 1.0 Å for Sb and 2.2 Å for In", "note": "The lattice lengths are the unstrained crystal's, and the bare levels the strained film's.", "hse06_gap_eV": 2.15, "r2scan_rvv10_gap_without_spin_orbit_coupling_eV": 1.7, "spin_orbit_coupling_included": true, "bare_ionisation_energy_eV": 6.52, "bare_electron_affinity_eV": 4.36}, "fit": "3 cells of InSbS₃(001) on 4 of Ta₂O₅(100), with [100] along [010], in 106.6 Å² and 258 atoms; the film is strained by +3.9% and −4.0% in the plane and −0.1% along its normal", "values": {"valence_offset_eV": 1.96, "conduction_offset_eV": -0.58, "work_of_separation_J_per_m2": 0.39, "shortest_distance_across_A": 2.69, "interface_dipole_eV": -0.39, "alignment": "straddling (type I), with the lower conduction edge in InSbS₃ and the higher valence edge in InSbS₃"}, "standard_errors": {}, "definitions": {"valence_offset_eV": "The film's valence edge less the substrate's.", "conduction_offset_eV": "The film's conduction edge less the substrate's.", "work_of_separation_J_per_m2": "The energy to part the interface into two relaxed slabs, with the film still strained.", "shortest_distance_across_A": "The shortest distance between an atom of the substrate and one of the film.", "interface_dipole_eV": "How far joining raises the film's levels against the substrate's, from where a common vacuum level puts them."}, "search": ["the learned potential PET-MAD, with D3's dispersion, relaxed 32 placings, and has a work of separation of 0.38 J/m² for this one", "Ta₂O₅ ends, before relaxing and in one cell of its face, in O₂, Ta₂ at 0.8 Å, O₂ at 1.2 Å, O₂ at 2.5 Å", "InSbS₃ ends, before relaxing and in one cell of its face, in S, Sb at 0.8 Å, S at 1.2 Å, In at 2.2 Å"], "other_endings": [], "bonding": "shortest distance across 2.69 Å (Sb–O, the film's atom first); contacts within 1.17 times their covalent radii and 0.7 Å of both atoms' shortest: S–Ta 2.8 per nm² at 2.78–3.05 Å", "structure": {"cell_A": [[9.676, 0.0, 0.0], [0.0, 11.022, 0.0], [0.0, 0.0, 51.84]], "symbols": "O O Ta Ta O O O O O O Ta Ta O O O O Ta Ta O O O O O O Ta Ta O O O O Ta Ta O O O O O O Ta Ta O O O O Ta Ta O O O O O O Ta Ta O O O O Ta Ta O O O O O O Ta Ta O O O O Ta Ta O O O O O O Ta Ta O O O O Ta Ta O O O O O O Ta Ta O O O O Ta Ta O O O O O O Ta Ta O O O O Ta Ta O O O O O O Ta Ta O O O O Ta Ta O O O O O O Ta Ta O O O O Ta Ta O O O O O O Ta Ta O O O O Ta Ta O O O O O O Ta Ta O O S Sb S In S S In S Sb S S Sb S In S S In S Sb S S Sb S In S S In S Sb S S Sb S In S S In S Sb S S Sb S In S S In S Sb S S Sb S In S S In S Sb S S Sb S In S S In S Sb S S Sb S In S S In S Sb S S Sb S In S S In S Sb S", "substrate_atoms": 168, "positions_from_the_learned_potential_A": [[0.14, 5.14, 6.76], [4.69, 2.39, 6.76], [1.07, 3.65, 7.57], [3.75, 0.89, 7.57], [2.27, 2.12, 7.58], [2.56, 4.88, 7.58], [4.34, 0.99, 9.36], [0.49, 3.74, 9.37], [2.7, 2.86, 10.7], [2.14, 0.11, 10.7], [3.64, 1.34, 11.1], [1.2, 4.09, 11.1], [4.49, 5.05, 11.91], [0.35, 2.29, 11.91], [2.77, 1.22, 13.02], [2.07, 3.98, 13.02], [3.61, 4.94, 13.83], [1.23, 2.19, 13.83], [4.56, 3.41, 14.22], [0.27, 0.66, 14.22], [1.96, 2.55, 15.56], [2.88, 5.3, 15.56], [0.27, 4.44, 16.91], [4.56, 1.68, 16.91], [1.23, 2.91, 17.3], [3.61, 0.15, 17.3], [2.07, 1.12, 18.11], [2.77, 3.88, 18.11], [0.35, 2.8, 19.22], [4.49, 0.05, 19.24], [1.2, 0.99, 20.02], [3.64, 3.75, 20.02], [2.15, 4.99, 20.43], [2.7, 2.23, 20.42], [4.33, 4.09, 21.78], [0.52, 1.38, 21.76], [2.6, 0.24, 23.6], [2.3, 2.98, 23.59], [3.77, 4.21, 23.57], [1.06, 1.47, 23.55], [4.72, 2.76, 24.49], [0.15, 5.48, 24.33], [0.14, 10.65, 6.76], [4.69, 7.9, 6.76], [1.07, 9.16, 7.57], [3.75, 6.4, 7.57], [2.27, 7.63, 7.58], [2.56, 10.39, 7.58], [4.34, 6.5, 9.36], [0.49, 9.25, 9.37], [2.7, 8.37, 10.7], [2.14, 5.62, 10.7], [3.64, 6.85, 11.1], [1.2, 9.61, 11.1], [4.49, 10.56, 11.91], [0.35, 7.8, 11.91], [2.77, 6.73, 13.02], [2.07, 9.49, 13.02], [3.61, 10.45, 13.83], [1.23, 7.7, 13.83], [4.56, 8.93, 14.22], [0.27, 6.17, 14.22], [1.96, 8.06, 15.56], [2.88, 10.81, 15.56], [0.27, 9.95, 16.91], [4.56, 7.19, 16.91], [1.23, 8.42, 17.3], [3.61, 5.66, 17.3], [2.07, 6.63, 18.11], [2.77, 9.39, 18.11], [0.34, 8.31, 19.22], [4.49, 5.55, 19.21], [1.2, 6.51, 20.02], [3.65, 9.27, 20.03], [2.14, 10.49, 20.43], [2.7, 7.75, 20.41], [4.31, 9.63, 21.81], [0.58, 6.9, 21.79], [2.6, 5.73, 23.6], [2.32, 8.51, 23.7], [3.76, 9.75, 23.6], [1.12, 6.97, 23.58], [4.79, 8.24, 24.39], [0.1, 10.99, 24.28], [4.98, 5.14, 6.76], [9.53, 2.39, 6.76], [5.91, 3.65, 7.57], [8.59, 0.89, 7.57], [7.11, 2.12, 7.58], [7.39, 4.88, 7.58], [9.18, 0.99, 9.36], [5.33, 3.74, 9.37], [7.54, 2.86, 10.7], [6.98, 0.11, 10.7], [8.48, 1.34, 11.1], [6.03, 4.09, 11.1], [9.33, 5.05, 11.91], [5.19, 2.29, 11.91], [7.6, 1.22, 13.02], [6.91, 3.98, 13.02], [8.44, 4.94, 13.83], [6.07, 2.19, 13.83], [9.4, 3.41, 14.22], [5.11, 0.66, 14.22], [6.8, 2.55, 15.56], [7.72, 5.3, 15.56], [5.11, 4.44, 16.91], [9.4, 1.68, 16.91], [6.07, 2.91, 17.3], [8.44, 0.15, 17.3], [6.91, 1.12, 18.11], [7.6, 3.88, 18.11], [5.19, 2.8, 19.24], [9.33, 0.05, 19.22], [6.02, 1.01, 20.07], [8.48, 3.75, 20.02], [6.96, 4.97, 20.42], [7.54, 2.23, 20.44], [9.21, 4.14, 21.74], [5.34, 1.34, 21.83], [7.35, 0.2, 23.41], [7.06, 3.05, 23.38], [8.58, 4.28, 23.5], [5.99, 1.51, 23.62], [9.48, 2.72, 24.27], [5.05, 5.48, 24.33], [4.98, 10.65, 6.76], [9.53, 7.9, 6.76], [5.91, 9.16, 7.57], [8.59, 6.4, 7.57], [7.11, 7.63, 7.58], [7.39, 10.39, 7.58], [9.18, 6.5, 9.36], [5.33, 9.25, 9.37], [7.54, 8.37, 10.7], [6.98, 5.62, 10.7], [8.48, 6.85, 11.1], [6.03, 9.61, 11.1], [9.33, 10.56, 11.91], [5.19, 7.8, 11.91], [7.6, 6.73, 13.02], [6.91, 9.49, 13.02], [8.44, 10.45, 13.83], [6.07, 7.7, 13.83], [9.4, 8.93, 14.22], [5.11, 6.17, 14.22], [6.8, 8.06, 15.56], [7.72, 10.81, 15.56], [5.11, 9.95, 16.91], [9.4, 7.19, 16.91], [6.07, 8.42, 17.3], [8.44, 5.66, 17.3], [6.91, 6.63, 18.11], [7.6, 9.39, 18.11], [5.19, 8.32, 19.22], [9.33, 5.56, 19.23], [6.04, 6.5, 19.99], [8.47, 9.26, 20.02], [6.97, 10.49, 20.43], [7.53, 7.73, 20.42], [9.22, 9.64, 21.73], [5.19, 6.86, 21.68], [7.41, 5.81, 23.27], [7.07, 8.5, 23.18], [8.56, 9.69, 23.49], [5.9, 6.99, 23.4], [9.48, 8.19, 24.28], [5.01, 10.96, 24.55], [3.71, 7.03, 45.08], [5.18, 8.86, 44.12], [0.6, 8.87, 43.88], [2.05, 7.03, 42.9], [7.07, 7.04, 42.41], [3.89, 8.87, 42.03], [8.93, 8.87, 41.72], [0.69, 7.03, 40.68], [5.9, 7.04, 40.17], [7.46, 8.87, 39.44], [2.62, 8.87, 38.37], [1.06, 7.04, 37.6], [5.56, 7.03, 37.14], [4.09, 8.87, 36.13], [8.86, 8.9, 35.79], [2.29, 7.04, 35.37], [7.05, 7.07, 35.03], [5.58, 8.91, 34.02], [0.4, 8.89, 33.56], [8.52, 7.06, 32.78], [3.67, 7.06, 31.73], [5.23, 8.91, 30.98], [0.73, 8.88, 30.53], [2.18, 7.07, 29.47], [7.2, 7.06, 29.19], [4.03, 8.87, 28.76], [9.0, 8.93, 28.33], [0.8, 7.08, 27.34], [5.85, 7.05, 27.13], [7.37, 8.96, 26.22], [3.71, 3.35, 45.08], [5.18, 5.19, 44.12], [0.6, 5.19, 43.88], [2.05, 3.36, 42.9], [7.07, 3.36, 42.41], [3.89, 5.2, 42.03], [8.93, 5.2, 41.72], [0.69, 3.36, 40.68], [5.9, 3.36, 40.17], [7.46, 5.2, 39.44], [2.62, 5.2, 38.37], [1.06, 3.36, 37.6], [5.56, 3.36, 37.14], [4.09, 5.2, 36.13], [8.86, 5.22, 35.79], [2.29, 3.36, 35.37], [7.05, 3.39, 35.03], [5.58, 5.23, 34.02], [0.4, 5.22, 33.56], [8.52, 3.39, 32.78], [3.67, 3.39, 31.73], [5.23, 5.22, 31.01], [0.74, 5.23, 30.52], [2.17, 3.38, 29.51], [7.13, 3.35, 29.2], [4.04, 5.24, 28.76], [9.05, 5.22, 28.31], [0.76, 3.32, 27.4], [5.8, 3.38, 27.07], [7.41, 5.15, 26.27], [3.71, 10.7, 45.08], [5.18, 1.52, 44.12], [0.6, 1.52, 43.88], [2.05, 10.71, 42.9], [7.07, 10.71, 42.41], [3.89, 1.52, 42.03], [8.93, 1.52, 41.72], [0.69, 10.71, 40.68], [5.9, 10.71, 40.17], [7.46, 1.53, 39.44], [2.62, 1.53, 38.37], [1.06, 10.71, 37.6], [5.56, 10.7, 37.14], [4.09, 1.52, 36.13], [8.86, 1.55, 35.79], [2.29, 10.71, 35.37], [7.05, 10.74, 35.03], [5.58, 1.56, 34.02], [0.4, 1.54, 33.56], [8.52, 10.74, 32.78], [3.67, 10.74, 31.73], [5.26, 1.55, 30.91], [0.75, 1.55, 30.61], [2.16, 10.73, 29.53], [7.12, 10.76, 29.14], [3.97, 1.55, 28.76], [8.96, 1.52, 28.48], [0.78, 10.78, 27.41], [5.74, 10.74, 26.9], [7.25, 1.56, 26.12]], "relaxed_positions_A": [[0.14, 5.14, 6.76], [4.69, 2.39, 6.76], [1.07, 3.65, 7.57], [3.75, 0.89, 7.57], [2.27, 2.12, 7.58], [2.56, 4.88, 7.58], [4.34, 0.99, 9.36], [0.49, 3.74, 9.37], [2.7, 2.86, 10.7], [2.14, 0.11, 10.7], [3.64, 1.34, 11.1], [1.2, 4.09, 11.1], [4.49, 5.05, 11.91], [0.35, 2.29, 11.91], [2.77, 1.22, 13.02], [2.07, 3.98, 13.02], [3.61, 4.94, 13.83], [1.23, 2.19, 13.83], [4.56, 3.41, 14.22], [0.27, 0.66, 14.22], [1.96, 2.55, 15.56], [2.88, 5.3, 15.56], [0.27, 4.44, 16.91], [4.56, 1.68, 16.91], [1.23, 2.91, 17.3], [3.61, 0.15, 17.3], [2.07, 1.12, 18.11], [2.77, 3.88, 18.11], [0.35, 2.81, 19.22], [4.49, 0.06, 19.23], [1.19, 1.01, 20.02], [3.64, 3.77, 20.03], [2.15, 5.0, 20.42], [2.7, 2.24, 20.42], [4.34, 4.09, 21.78], [0.49, 1.38, 21.76], [2.56, 0.22, 23.54], [2.29, 2.96, 23.55], [3.77, 4.19, 23.57], [1.04, 1.46, 23.55], [4.71, 2.74, 24.48], [0.14, 5.47, 24.34], [0.14, 10.65, 6.76], [4.69, 7.9, 6.76], [1.07, 9.16, 7.57], [3.75, 6.4, 7.57], [2.27, 7.63, 7.58], [2.56, 10.39, 7.58], [4.34, 6.5, 9.36], [0.49, 9.25, 9.37], [2.7, 8.37, 10.7], [2.14, 5.62, 10.7], [3.64, 6.85, 11.1], [1.2, 9.61, 11.1], [4.49, 10.56, 11.91], [0.35, 7.8, 11.91], [2.77, 6.73, 13.02], [2.07, 9.49, 13.02], [3.61, 10.45, 13.83], [1.23, 7.7, 13.83], [4.56, 8.93, 14.22], [0.27, 6.17, 14.22], [1.96, 8.06, 15.56], [2.88, 10.81, 15.56], [0.27, 9.95, 16.91], [4.56, 7.19, 16.91], [1.23, 8.42, 17.3], [3.61, 5.66, 17.3], [2.07, 6.63, 18.11], [2.77, 9.39, 18.11], [0.34, 8.31, 19.22], [4.49, 5.55, 19.2], [1.2, 6.53, 20.04], [3.66, 9.29, 20.04], [2.14, 10.51, 20.42], [2.7, 7.76, 20.41], [4.32, 9.63, 21.8], [0.58, 6.88, 21.8], [2.59, 5.71, 23.6], [2.32, 8.49, 23.69], [3.76, 9.75, 23.6], [1.12, 6.97, 23.6], [4.78, 8.24, 24.38], [0.08, 10.98, 24.29], [4.98, 5.14, 6.76], [9.53, 2.39, 6.76], [5.91, 3.65, 7.57], [8.59, 0.89, 7.57], [7.11, 2.12, 7.58], [7.39, 4.88, 7.58], [9.18, 0.99, 9.36], [5.33, 3.74, 9.37], [7.54, 2.86, 10.7], [6.98, 0.11, 10.7], [8.48, 1.34, 11.1], [6.03, 4.09, 11.1], [9.33, 5.05, 11.91], [5.19, 2.29, 11.91], [7.6, 1.22, 13.02], [6.91, 3.98, 13.02], [8.44, 4.94, 13.83], [6.07, 2.19, 13.83], [9.4, 3.41, 14.22], [5.11, 0.66, 14.22], [6.8, 2.55, 15.56], [7.72, 5.3, 15.56], [5.11, 4.44, 16.91], [9.4, 1.68, 16.91], [6.07, 2.91, 17.3], [8.44, 0.15, 17.3], [6.91, 1.12, 18.11], [7.6, 3.88, 18.11], [5.19, 2.81, 19.23], [9.33, 0.05, 19.22], [6.02, 1.03, 20.08], [8.49, 3.77, 20.03], [6.97, 4.99, 20.41], [7.54, 2.24, 20.43], [9.21, 4.14, 21.75], [5.33, 1.35, 21.82], [7.34, 0.18, 23.38], [7.06, 3.04, 23.37], [8.56, 4.29, 23.52], [5.99, 1.49, 23.63], [9.47, 2.72, 24.28], [5.05, 5.46, 24.32], [4.98, 10.65, 6.76], [9.53, 7.9, 6.76], [5.91, 9.16, 7.57], [8.59, 6.4, 7.57], [7.11, 7.63, 7.58], [7.39, 10.39, 7.58], [9.18, 6.5, 9.36], [5.33, 9.25, 9.37], [7.54, 8.37, 10.7], [6.98, 5.62, 10.7], [8.48, 6.85, 11.1], [6.03, 9.61, 11.1], [9.33, 10.56, 11.91], [5.19, 7.8, 11.91], [7.6, 6.73, 13.02], [6.91, 9.49, 13.02], [8.44, 10.45, 13.83], [6.07, 7.7, 13.83], [9.4, 8.93, 14.22], [5.11, 6.17, 14.22], [6.8, 8.06, 15.56], [7.72, 10.81, 15.56], [5.11, 9.95, 16.91], [9.4, 7.19, 16.91], [6.07, 8.42, 17.3], [8.44, 5.66, 17.3], [6.91, 6.63, 18.11], [7.6, 9.39, 18.11], [5.19, 8.33, 19.21], [9.33, 5.57, 19.22], [6.04, 6.51, 20.0], [8.47, 9.28, 20.03], [6.97, 10.51, 20.43], [7.53, 7.74, 20.42], [9.23, 9.63, 21.74], [5.18, 6.86, 21.67], [7.4, 5.81, 23.24], [7.08, 8.48, 23.16], [8.55, 9.68, 23.51], [5.89, 6.99, 23.4], [9.48, 8.18, 24.29], [4.98, 10.97, 24.49], [3.7, 7.03, 45.13], [5.17, 8.86, 44.18], [0.59, 8.87, 43.93], [2.05, 7.03, 42.96], [7.06, 7.04, 42.46], [3.88, 8.87, 42.09], [8.92, 8.87, 41.77], [0.69, 7.03, 40.74], [5.89, 7.04, 40.23], [7.46, 8.87, 39.5], [2.61, 8.87, 38.43], [1.05, 7.04, 37.65], [5.55, 7.03, 37.2], [4.09, 8.87, 36.19], [8.85, 8.9, 35.85], [2.28, 7.04, 35.43], [7.04, 7.07, 35.09], [5.57, 8.91, 34.07], [0.39, 8.89, 33.62], [8.51, 7.06, 32.84], [3.66, 7.06, 31.79], [5.22, 8.9, 31.06], [0.74, 8.88, 30.51], [2.2, 7.07, 29.49], [7.29, 7.06, 29.15], [4.07, 8.87, 28.81], [9.08, 8.92, 28.27], [0.9, 7.07, 27.3], [5.89, 7.05, 27.15], [7.41, 8.98, 26.2], [3.7, 3.35, 45.13], [5.17, 5.19, 44.18], [0.59, 5.19, 43.93], [2.05, 3.36, 42.96], [7.06, 3.36, 42.46], [3.88, 5.19, 42.09], [8.92, 5.2, 41.77], [0.69, 3.36, 40.74], [5.89, 3.36, 40.23], [7.46, 5.2, 39.5], [2.61, 5.2, 38.43], [1.05, 3.36, 37.65], [5.55, 3.36, 37.2], [4.09, 5.2, 36.19], [8.85, 5.22, 35.85], [2.28, 3.36, 35.43], [7.04, 3.39, 35.09], [5.57, 5.23, 34.07], [0.39, 5.22, 33.62], [8.51, 3.39, 32.84], [3.66, 3.39, 31.79], [5.22, 5.22, 31.07], [0.75, 5.23, 30.5], [2.19, 3.38, 29.52], [7.22, 3.36, 29.17], [4.08, 5.25, 28.81], [9.11, 5.21, 28.25], [0.87, 3.32, 27.36], [5.84, 3.39, 27.1], [7.45, 5.14, 26.23], [3.7, 10.7, 45.13], [5.17, 1.52, 44.18], [0.59, 1.52, 43.93], [2.05, 10.7, 42.96], [7.06, 10.71, 42.46], [3.88, 1.52, 42.09], [8.92, 1.52, 41.77], [0.69, 10.71, 40.74], [5.89, 10.71, 40.23], [7.46, 1.52, 39.5], [2.61, 1.52, 38.43], [1.05, 10.71, 37.65], [5.55, 10.7, 37.2], [4.09, 1.52, 36.19], [8.85, 1.55, 35.85], [2.28, 10.71, 35.43], [7.04, 10.74, 35.09], [5.57, 1.56, 34.07], [0.39, 1.54, 33.62], [8.51, 10.73, 32.84], [3.66, 10.74, 31.79], [5.24, 1.55, 31.01], [0.75, 1.55, 30.59], [2.18, 10.74, 29.54], [7.22, 10.76, 29.14], [4.02, 1.55, 28.81], [9.03, 1.54, 28.41], [0.88, 10.78, 27.37], [5.8, 10.74, 27.04], [7.25, 1.55, 26.11]], "largest_force_eV_per_A": 0.073}, "run_times": ["structure search with the learned potential PET-MAD and D3 (258 atoms): 893 s on 16 vCPUs (AMD EPYC).", "r²SCAN+rVV10 potentials and edges of a bulk crystal in our DFT code, 2 runs (14 to 20 atoms): 7 to 9 s each on 16 vCPUs (Intel Xeon).", "HSE06 band edges of a bulk crystal in our DFT code, 2 runs (14 to 20 atoms): 10 to 15 s each on 16 vCPUs (AMD EPYC).", "r²SCAN+rVV10 relaxation of a slab in our DFT code, 3 runs (90 to 258 atoms): 101 to 1,007 s each on 16 vCPUs (Intel Xeon).", "r²SCAN+rVV10 single point of a slab in our DFT code, 3 runs (90 to 258 atoms): 35 to 250 s each on 16 vCPUs (Intel Xeon)."]}